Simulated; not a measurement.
{"series": "The size of F on a site of C in crystals with a gap, at the charge 0", "what_changes": "the host", "about": "These values are gathered from the members' own records, and the series may have further members that aren't given here. A pair of members is compared in the methods that have both. The methods disagree on it if two put it in opposite orders, each by more than any stated margin, and it's otherwise too close to tell if one is within that margin. Signs are counted likewise. A percentage is null where the mean size is within the margin. Agreement between methods doesn't show that they're right.", "quantities": [{"quantity": "the relaxation volume, in Å³", "methods_and_checks": ["Plane-wave PAW DFT, from supercells' stresses, with each method on its own lattice. Against measurements, and as a share of their mean size, HSE06 missed the volumes of 12 dopants in Si, Ge, GaAs and diamond by 20% on average, the pressure shifts of 16 levels in Si, Ge, GaAs and InP by 19%, and the traceless dipoles of 6 defects in Si and diamond by 26%, with every clear sign right. Most of those levels' shifts are largely the band's own. No other host was checked, and so no oxide or nitride."], "members": [{"member": "4H-SiC", "HSE06": 6.1, "DD-r²SCAN": 6.3, "r²SCAN": 6.5}, {"member": "diamond", "HSE06": 6.9, "DD-r²SCAN": 7.0, "r²SCAN": 7.0}], "agreement": {"margin": 0.7, "all methods": {"on_each_member's_sign": {"agree": 2, "disagree": 0}, "on_each_pair's_order": {"agree": 0, "disagree": 0, "too_close_to_tell": 1}}, "DD-r²SCAN against HSE06": {"on_each_member's_sign": {"agree": 2, "disagree": 0}, "on_each_pair's_order": {"agree": 0, "disagree": 0, "too_close_to_tell": 1}, "mean_difference": 0.15, "mean_absolute_difference_as_percent_of_the_mean_size": 2.3, "mean_absolute_difference_in_changes_between_members_as_percent_of_their_mean_size": 12.5}, "r²SCAN against HSE06": {"on_each_member's_sign": {"agree": 2, "disagree": 0}, "on_each_pair's_order": {"agree": 0, "disagree": 0, "too_close_to_tell": 1}, "mean_difference": 0.25, "mean_absolute_difference_as_percent_of_the_mean_size": 3.8, "mean_absolute_difference_in_changes_between_members_as_percent_of_their_mean_size": 37.5}}}]}